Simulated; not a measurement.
{"formula": "La2Rh12Si7", "space_group": "P-6", "property": "Bader charges", "method": {"name": "r²SCAN, with Bader's analysis of the density", "program": "our DFT code", "known_error": "In our tests on over 100 crystals, our DFT code's and VASP's mean charges of an element differed by 0.01 e in the median, and by about 0.3 e at most, in perchlorates, where our DFT code's match a calculation with all the electrons."}, "notes": ["Sites are numbered by element in the order of the structure's list, and are given only where an element's atoms differ by 0.05 e or more.", "A Bader charge is not an oxidation state: in a salt it's usually smaller, and in an alloy it also counts how the atoms share the space.", "Our own script averages the atoms' charges, and gives any maximum of the density on a bond between two like atoms of a non-metal or metalloid to those atoms.", "Electrons between the atoms, as in an electride, count as an atom's unless the density has a maximum there."], "structure": {"cell": {"a": 9.758, "c": 3.86}, "sites": [["La", "1a", 0, 0, 0], ["La", "1d", "1/3", "2/3", 0.5], ["Rh", "3j", 0.1094, 0.3986, 0], ["Rh", "3j", 0.3956, 0.2082, 0], ["Rh", "3k", 0.0483, 0.7731, 0.5], ["Rh", "3k", 0.5351, 0.0892, 0.5], ["Si", "1e", "2/3", "1/3", 0], ["Si", "3j", 0.0591, 0.6214, 0], ["Si", "3k", 0.2736, 0.0403, 0.5]], "relaxed_in": "r²SCAN", "starting_structure": "a guess, made by putting other elements into another crystal's structure, and relaxing or resizing it with learned potentials"}, "values": {"mean_charges_e": {"La": 1.58, "Rh": -0.71, "Si": 0.77}, "charges_of_unlike_sites_e": {"Rh1": -0.72, "Rh2": -0.97, "Rh3": -0.72, "Rh4": -0.45, "Si1": 1.08, "Si2": 0.72, "Si3": 0.73}, "mean_basin_volumes_Å3": {"La": 19.0, "Rh": 17.0, "Si": 10.8}}, "ground_state": {"method": "r²SCAN", "program": "our DFT code", "energy_above_hull_meV_per_atom": 0, "magnetic_order": "none"}, "run_times": {"this_property": ["Our DFT code, r²SCAN single point with Bader charges (21 atoms, 325 k-points): 42 s on 16 vCPUs (Intel Xeon)."]}}